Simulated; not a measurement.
{"formula": "FrScF4", "space_group": "Cmcm", "property": "Bader charges", "method": {"name": "r²SCAN, with Bader's analysis of the density", "program": "our DFT code", "known_error": "In our tests on over 100 crystals, our DFT code's and VASP's mean charges of an element differed by 0.01 e in the median, and by about 0.3 e at most, in perchlorates, where our DFT code's match a calculation with all the electrons."}, "notes": ["A Bader charge is not an oxidation state: in a salt it's usually smaller, and in an alloy it also counts how the atoms share the space.", "Our own script averages the atoms' charges, and gives any maximum of the density on a bond between two like atoms of a non-metal or metalloid to those atoms.", "The values leave out spin–orbit coupling.", "The remaining notes are on the crystal's structure and ground state.", "Nearly all the compounds of Fr from which the hull is built are copies of like elements' compounds, so a missing competing phase is likelier than usual.", "The gap of a halide in r²SCAN is typically 25 to 35% too narrow, by our tests.", "With spin–orbit coupling a gap in r²SCAN is usually too narrow, so it needn't be nearer the real one than the gap without."], "values": {"mean_charges_e": {"Fr": 0.95, "Sc": 2.26, "F": -0.8}, "mean_basin_volumes_Å3": {"Fr": 39.5, "Sc": 8.2, "F": 16.8}}, "structure": {"cell": {"a": 4.124, "b": 14.364, "c": 8.201}, "sites": [["Fr", "4c", 0, 0.2912, 0.25], ["Sc", "4a", 0, 0, 0], ["F", "4b", 0, 0.5, 0], ["F", "4c", 0, -0.0042, 0.25], ["F", "8f", 0, 0.1373, 0.5019]], "relaxed_in": "r²SCAN", "starting_structure": "a guess, made by putting other elements into another crystal's structure, with its cell estimated from like compounds, by learned potentials and a fit to DFT's volumes"}, "ground_state": {"method": "r²SCAN", "program": "our DFT code", "energy_above_hull_meV_per_atom": 4, "magnetic_order": "none"}, "notes_on_the_results": {"notes": ["The basins leave out 6% of the cell, where the density is under 0.001 electrons per bohr³."]}, "run_times": {"this_property": ["Our DFT code, r²SCAN single point with Bader charges (12 atoms, 162 k-points): 38 s on 4 vCPUs (Intel Xeon)."]}}